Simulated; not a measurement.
{"series": "Adsorption of the chlorosilanes on AlN(0001), with OH on three in four of the top Al atoms and H₂O on the rest", "what_changes": "the number of Cl", "about": "These values are gathered from the members' own records, and the series may have further members that aren't given here. A pair of members is compared in the methods that have both. The methods disagree on it if two put it in opposite orders, each by more than any stated margin, and it's otherwise too close to tell if one is within that margin. Signs are counted likewise. A percentage is null where the mean size is within the margin. Agreement between methods doesn't show that they're right.", "quantities": [{"quantity": "adsorption energy, in eV", "methods_and_checks": ["Plane-wave PAW DFT, with one adsorbate in a periodic slab's cell. A learned potential proposed the poses, r²SCAN+rVV10 relaxed the best, and the other functionals took its lowest structure, which they relaxed again on metals and left as it was elsewhere, so another form may be lower in them. Each value is for the lowest structure found in which the adsorbate stays whole, counted from the clean slab and the free adsorbate, and is negative for binding. A member that reacted in every start, or in effect in its lowest structure, is missing. Reactions weren't searched for and no barrier was calculated, so a member with no remark on a lower product may be only metastable too. Members can also differ in their cell, as each one's coverage shows, and unlike surfaces in their slab's thickness and in how fully they're ended."], "members": [{"member": "SiH4", "note": "1.0 per nm²; no bond to the surface; counted from a metastable form of the clean slab; its class is unchecked against measurements", "r²SCAN+rVV10": -0.22, "rev-vdW-DF2": -0.19, "RPBE-D3": -0.21, "HSE06-D3": -0.26, "ωB97M-V": -0.24}, {"member": "SiH2Cl2", "note": "1.0 per nm²; Si bonded to the surface's O at 1.63 Å, hydrogen-bonded, with 1 O–H bond of the slab opened; counted from a metastable form of the clean slab; the search also met a lower product of a reaction, at -1.34 eV in r²SCAN+rVV10; its class is unchecked against measurements", "r²SCAN+rVV10": -0.67, "rev-vdW-DF2": -0.54, "RPBE-D3": -0.27, "HSE06-D3": -0.8, "ωB97M-V": -0.48}, {"member": "SiCl4", "note": "1.0 per nm²; Si bonded to the surface's O at 1.61 Å, hydrogen-bonded, with 1 Si–Cl bond much stretched, with 1 O–H bond of the slab opened; counted from a metastable form of the clean slab; its class is unchecked against measurements; its own record has a doubt", "r²SCAN+rVV10": -0.69, "rev-vdW-DF2": -0.57, "RPBE-D3": -0.18, "HSE06-D3": -0.86, "ωB97M-V": -0.51}], "agreement": {"margin": 0.05, "all methods": {"on_each_member's_sign": {"agree": 3, "disagree": 0}, "on_each_pair's_order": {"agree": 1, "disagree": 1, "too_close_to_tell": 1}}, "rev-vdW-DF2 against r²SCAN+rVV10": {"on_each_member's_sign": {"agree": 3, "disagree": 0}, "on_each_pair's_order": {"agree": 2, "disagree": 0, "too_close_to_tell": 1}, "mean_difference": 0.0933, "mean_absolute_difference_as_percent_of_the_mean_size": 17.7, "mean_absolute_difference_in_changes_between_members_as_percent_of_their_mean_size": 21.3}, "RPBE-D3 against r²SCAN+rVV10": {"on_each_member's_sign": {"agree": 3, "disagree": 0}, "on_each_pair's_order": {"agree": 1, "disagree": 0, "too_close_to_tell": 2}, "mean_difference": 0.307, "mean_absolute_difference_as_percent_of_the_mean_size": 58.2, "mean_absolute_difference_in_changes_between_members_as_percent_of_their_mean_size": 106.4}, "HSE06-D3 against r²SCAN+rVV10": {"on_each_member's_sign": {"agree": 3, "disagree": 0}, "on_each_pair's_order": {"agree": 2, "disagree": 0, "too_close_to_tell": 1}, "mean_difference": -0.113, "mean_absolute_difference_as_percent_of_the_mean_size": 21.5, "mean_absolute_difference_in_changes_between_members_as_percent_of_their_mean_size": 27.7}, "ωB97M-V against r²SCAN+rVV10": {"on_each_member's_sign": {"agree": 3, "disagree": 0}, "on_each_pair's_order": {"agree": 2, "disagree": 0, "too_close_to_tell": 1}, "mean_difference": 0.117, "mean_absolute_difference_as_percent_of_the_mean_size": 24.7, "mean_absolute_difference_in_changes_between_members_as_percent_of_their_mean_size": 44.7}}}]}